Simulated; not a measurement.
{"formula": "GdCmS3", "space_group": "Pnma", "property": "Bader charges", "method": {"name": "r²SCAN, with Bader's analysis of the density", "program": "our DFT code", "known_error": "In our tests on over 100 crystals, our DFT code's and VASP's mean charges of an element differed by 0.01 e in the median, and by about 0.3 e at most, in perchlorates, where our DFT code's match a calculation with all the electrons."}, "notes": ["A Bader charge is not an oxidation state: in a salt it's usually smaller, and in an alloy it also counts how the atoms share the space.", "Our own script averages the atoms' charges, and gives any maximum of the density on a bond between two like atoms of a non-metal or metalloid to those atoms.", "The values leave out spin–orbit coupling.", "The remaining notes are on the crystal's structure and ground state.", "Nearly all the compounds of Cm from which the hull is built are copies of like elements' compounds, so a missing competing phase is likelier than usual.", "The gap in r²SCAN is typically 20 to 30% too narrow, by our tests.", "r²SCAN can choose the wrong magnetic order, or give one to a crystal that really has none."], "structure": {"cell": {"a": 7.397, "b": 3.973, "c": 15.368}, "sites": [["Gd", "4c", 0.2338, 0.25, 0.0431], ["Cm", "4c", 0.3573, 0.25, 0.7963], ["S", "4c", 0.1256, 0.25, 0.4339], ["S", "4c", 0.3503, 0.25, 0.2181], ["S", "4c", 0.4888, 0.25, 0.6073]], "relaxed_in": "r²SCAN", "starting_structure": "a guess, made by putting other elements into another crystal's structure, with its cell estimated from like compounds, by learned potentials and a fit to DFT's volumes"}, "values": {"mean_charges_e": {"Gd": 1.92, "Cm": 1.86, "S": -1.26}, "mean_basin_volumes_Å3": {"Gd": 16.4, "Cm": 18.9, "S": 25.9}}, "ground_state": {"method": "r²SCAN", "program": "our DFT code", "energy_above_hull_meV_per_atom": 0, "magnetic_order": "antiferromagnetic"}, "run_times": {"this_property": ["Our DFT code, r²SCAN single point with Bader charges (20 atoms, 100 k-points, spin-polarised): 68 s on 16 vCPUs (Intel Xeon)."]}}